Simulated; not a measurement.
{"formula": "Fr2Li3At5", "space_group": "C2/m", "property": "orbital make-up of the electronic states", "method": {"name": "r²SCAN+rVV10, with Löwdin's projections of the states", "program": "our DFT code", "known_error": "In our tests on 61 crystals, our DFT code and VASP agreed within 0.05 eV on a centre and 1 point on a share nine times in ten, but another choice of orbitals often changes a share by 10 to 60% of itself, and typically moves a centre by 0.1 eV, or by 0.3 for an early metal's d and 0.7 for a metal's p."}, "notes": ["Our DFT code projects the states on free atoms' orbitals, made orthogonal by Löwdin's method, and our own script averages over energy, so counts and shares are approximate.", "A shell's centre is the mean energy of the middle 80% of its filled states, over all its element's atoms, and its marks are the means around their 10% and 90% points. Its count includes its share of the bonds, so a formally empty shell has one too.", "Energies are from the valence-band top, and states are counted down to −17 eV. A shell may have gaps between its marks, so its centre is a mean and needn't be a level. Weight in a distant band can pull a mark far out, and the centre too.", "The shares of the highest filled and the lowest empty state are means over any states that are degenerate with them. Those within 0.3 eV can differ, since a flatter band nearby can outweigh that state.", "These states are calculated without spin–orbit coupling, which would split At 6p.", "The remaining notes are on the crystal's structure and ground state.", "Nearly all the compounds of At and Fr from which the hull is built are copies of like elements' compounds, so a missing competing phase is likelier than usual.", "Spin–orbit coupling, left out unless a result names it, is strong in At. In our r²SCAN tests it raised four astatides' formation energies by 0.2 eV per At atom, lowered KAtF₄'s by as much, and narrowed the astatides' gaps by up to 0.9 eV.", "The gap in r²SCAN+rVV10 is typically 20 to 30% too narrow, by our tests.", "With spin–orbit coupling a gap in r²SCAN+rVV10 is usually too narrow, so it needn't be nearer the real one than the gap without."], "caution": "Some of these results are doubtful; see the notes after them.", "structure": {"cell": {"a": 17.363, "b": 4.794, "c": 11.153, "beta": 115.26}, "sites": [["Fr", "4i", 0.1839, 0, 0.724], ["Li", "2a", 0, 0, 0], ["Li", "4i", 0.4504, 0, 0.7102], ["At", "2d", 0, 0.5, 0.5], ["At", "4i", 0.1416, 0, 0.3097], ["At", "4i", 0.3972, 0, 0.0563]], "relaxed_in": "r²SCAN+rVV10", "starting_structure": "a guess, made by putting other elements into another crystal's structure, with its cell estimated from like compounds, by learned potentials and a fit to DFT's volumes"}, "values": {"filled_shells": {"At 6p": {"electrons_per_atom": 5.7, "centre_eV": -1.08, "lower_mark_eV": -2.1, "upper_mark_eV": -0.4}}, "shares_within_0.3_eV_of_the_valence_band_top_percent": {"At 6p": 98, "the rest": 2}, "shares_within_0.3_eV_of_the_conduction_band_bottom_percent": {"At 6p": 3, "the rest": 97}, "shares_of_the_highest_filled_state_percent": {"At 6p": 99, "the rest": 1}, "shares_of_the_lowest_empty_state_percent": {"the rest": 100}}, "ground_state": {"method": "r²SCAN+rVV10", "program": "our DFT code", "energy_above_hull_meV_per_atom": 7, "magnetic_order": "none"}, "notes_on_the_results": {"notes": ["The rest of the states lies in shells that aren't named, such as most elements' outer s, or in no orbital, as between the atoms. At the conduction-band bottom it is so large that the named shells are a poor description. Most metals' empty p shells aren't projected on, so their neighbours' counts and shares take in part of that weight."]}, "run_times": {"this_property": ["Our DFT code, r²SCAN+rVV10 single point with density of states (10 atoms, 6×6×6 k-mesh, 13×13×13 k-mesh for the density of states): 3.3 min on 16 vCPUs (Intel Xeon)."]}}